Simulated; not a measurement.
{"formula": "Sc2Pt5Zn", "space_group": "Pbam", "property": "plasma frequency and Fermi velocity", "method": {"name": "r²SCAN", "program": "The DFT code and BoltzTraP2 26.3.1", "known_error": "In our tests on 28 metals, its plasma frequencies missed the measured ones by 13% in the median and were mostly too high, most of all in the magnets Fe and FeSn, at 1.7 and 2.6 times the measured."}, "notes": ["BoltzTraP2 interpolated the bands from 2550 irreducible k-points. The sums over the Fermi surface are at 300 K, without spin–orbit coupling. The plasma frequency is Drude's, unscreened. All electrons are taken to have one mean free path λ, which isn't calculated. Correlations that make electrons heavier are left out."], "values": {"plasma_frequency_eV": 2.19, "rms_fermi_velocity_1e5_m_per_s": 5.81, "resistivity_times_mean_free_path_1e-16_ohm_m2": 62.0, "lowest_plasma_frequency_eV": 2.03, "highest_plasma_frequency_eV": 2.31, "resistivity_times_mean_free_path_along_best_axis_1e-16_ohm_m2": 56.4, "resistivity_times_mean_free_path_along_worst_axis_1e-16_ohm_m2": 70.0}, "structure": {"cell": {"a": 5.59, "b": 11.09, "c": 4.035}, "sites": [["Sc", "4g", 0.2133, 0.1343, 0], ["Pt", "2b", 0, 0, 0.5], ["Pt", "4g", 0.2177, 0.3855, 0], ["Pt", "4h", 0.0354, 0.7466, 0.5], ["Zn", "2d", 0, 0.5, 0.5]], "relaxed_in": "r²SCAN", "starting_structure": "a guess, made by putting other elements into another crystal's structure, and relaxing or resizing it with learned potentials"}, "ground_state": {"method": "r²SCAN", "program": "dft", "energy_above_hull_meV_per_atom": 0, "magnetic_order": "none"}, "notes_on_the_results": {"notes": ["The plasma frequency is 2.31 eV along c, 2.24 along b and 2.03 along a, with a root mean square of 2.19. On their own k-mesh, these sums have 0.085 states per eV and atom at the Fermi level.", "The resistivity times λ is 56.4 × 10⁻¹⁶ Ω m² along c, 61.1 along b and 70.0 along a, with a harmonic mean of 62.0."]}, "run_times": {"this_property": ["r²SCAN single point with band energies, 12 runs (16 atoms, 180 k-points): from 11 s (bands at 64 k-points) to 2.1 min (bands at 320 k-points) on 16 vCPUs, summing to 8.8 min.", "BoltzTraP2, band interpolation and Boltzmann transport, 5 runs (16 atoms): from 4 s (4 bands, 64 irreducible k-points) to 44 s (5 bands, 2,550 irreducible k-points) on 4 vCPUs (AMD EPYC), summing to 68 s.", "Together these used 2.4 vCPU-hours."]}}